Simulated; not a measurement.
{"material": "P4₂/mnm MgF₂(110) on Pm-3m PbTiO₃(100)", "family": "junctions of semiconductors and insulators", "design": {"substrate": "PbTiO3 Pm-3m", "film": "MgF2", "fit": 1}, "method": "One abrupt interface between two stoichiometric slabs in vacuum, at 0 K, with the film strained to the substrate. Indices are on the axes of each space group's standard setting. Each crystal was relaxed beforehand in r²SCAN+rVV10 in VASP. The learned potential PET-MAD ranked its faces and endings, and with D3 chose the arrangement, and but for magnetic metals and some other magnets set the film's thinning and inner displacements and each slab's far face, which DFT holds as they are. r²SCAN+rVV10 in our DFT code (PAW, 480 eV, dipole correction) relaxed up to 6 Å on each side of the interface, and the same atoms of each slab alone, for up to three pairs of endings. The values are those of the pair with the highest work of separation less the cost of its two cuts, which is the potential's less what the bare slabs gain in DFT. Band edges are those of the unstrained bulk crystals in HSE06, plus any spin–orbit shift from r²SCAN in VASP, lined up by the atoms' potentials in each slab's middle, and followed to the interface along any field there.", "check_against_measurements": {"summary": "The valence offsets were compared with published measurements on 103 pairs, whatever face was measured, and the conduction offsets on 40, many of them derived from measured gaps. They were 0.91 and 0.93 eV off (root mean square). Half of the valence offsets were within 0.38 eV, but 19 missed by over 1 eV, and the worst by 3.9 eV. Sorted afterwards, those with a face that is said to be made neutral by a partly filled plane, or with a warning of a field, did no better than predicting no change, and those with a gap of over 6 eV were about 1.2 eV off. The work and the dipole are unchecked. About a fifth of the library was added after this comparison: most of its magnets, ordered alloys and semimetals, every crystal of over 24 atoms, and those with Pr, Nd or a noble gas.", "properties": {"valence offset": {"bar": "missed, with a mean error in a change of 0.92 eV, against a bar of 0.35 and 1.76 for predicting no change", "least_change_taken_as_resolved": "0.95 eV"}, "conduction offset": {"bar": "missed, with a mean error in a change of 0.70 eV, against a bar of 0.35 and 1.42 for predicting no change", "least_change_taken_as_resolved": "0.95 eV"}}}, "warnings": ["Nothing tests how far the two crystals would react in time, or whether this interface could be grown. Other faces, endings or oxygen contents can give very different values."], "substrate": {"formula": "PbTiO3", "space_group": "Pm-3m", "lattice_lengths_A": [3.93, 3.93, 3.93], "face": "(100)", "cells_in_the_ending": 1, "outer_planes_before_relaxing": "TiO₂, PbO at 2.0 Å", "on_the_relaxed_bare_face": "each element's outermost atom lies at a depth of 0.0 Å for O, 0.2 Å for Ti and 1.8 Å for Pb", "hse06_gap_eV": 2.71, "r2scan_rvv10_gap_without_spin_orbit_coupling_eV": 1.91, "spin_orbit_coupling_included": true, "bare_ionisation_energy_eV": 6.41, "bare_electron_affinity_eV": 3.71}, "film": {"formula": "MgF2", "space_group": "P4_2/mnm", "lattice_lengths_A": [4.586, 4.586, 3.027], "face": "(110)", "cells_in_the_ending": 1, "outer_planes_before_relaxing": "F, Mg₂F₂ at 1.3 Å, F at 2.6 Å", "on_the_relaxed_bare_face": "each element's outermost atom lies at a depth of 0.0 Å for F and 1.1 Å for Mg", "note": "The lattice lengths are the unstrained crystal's, and the bare levels the strained film's.", "hse06_gap_eV": 9.63, "r2scan_rvv10_gap_without_spin_orbit_coupling_eV": 8.14, "spin_orbit_coupling_included": false, "bare_ionisation_energy_eV": 11.25, "bare_electron_affinity_eV": 1.62}, "fit": "4 cells of MgF₂(110) on 5 of PbTiO₃(100), with [1-1-2] along [012], in 77.2 Å² and 269 atoms; the film is strained by +2.6% and −4.2% in the plane and −0.4% along its normal", "values": {"valence_offset_eV": -4.12, "conduction_offset_eV": 2.8, "work_of_separation_J_per_m2": 0.83, "shortest_distance_across_A": 2.0, "interface_dipole_eV": 0.72, "alignment": "straddling (type I), with the lower conduction edge in PbTiO₃ and the higher valence edge in PbTiO₃"}, "standard_errors": {}, "definitions": {"valence_offset_eV": "The film's valence edge less the substrate's.", "conduction_offset_eV": "The film's conduction edge less the substrate's.", "work_of_separation_J_per_m2": "The energy to part the interface into two relaxed slabs, with the film still strained.", "shortest_distance_across_A": "The shortest distance between an atom of the substrate and one of the film.", "interface_dipole_eV": "How far joining raises the film's levels against the substrate's, from where a common vacuum level puts them."}, "search": ["the learned potential PET-MAD, with D3's dispersion, relaxed 32 placings of 2 pairs of endings, and has a work of separation of 0.91 J/m² for this one", "PbTiO₃ ends, before relaxing and in one cell of its face, in TiO₂, PbO at 2.0 Å", "MgF₂ ends, before relaxing and in one cell of its face, in F, Mg₂F₂ at 1.3 Å, F at 2.6 Å"], "other_endings": ["in the same DFT with PbTiO₃ ending in PbO, TiO₂ at 2.0 Å, which ranks 0.50 J/m² behind: valence offset −6.10 eV, conduction offset +0.83 eV, dipole −0.08 eV and work of separation 0.34 J/m², with a bare ionisation energy of 5.23 eV for PbTiO₃ and F–Pb nearest across (its joined cell's furthest atom, of Pb, moved 0.45 Å)"], "bonding": "shortest distance across 2.00 Å (F–Ti, the film's atom first); contacts within 1.17 times their covalent radii and 0.7 Å of both atoms' shortest: F–Ti 3.9 per nm² at 2.00–2.13 Å, Mg–O 2.6 per nm² at 2.08–2.10 Å, Mg–Ti 1.3 per nm² at 3.48 Å", "structure": {"cell_A": [[3.93, 7.859, 0.0], [-7.859, 3.93, 0.0], [0.0, 0.0, 51.2]], "symbols": "Pb O Ti O O Pb O Ti O O Pb O Ti O O Pb O Ti O O Pb O Ti O O Pb O Ti O O Pb O Ti O O Pb O Ti O O Pb O Ti O O Pb O Ti O O Pb O Ti O O Pb O Ti O O Pb O Ti O O Pb O Ti O O Pb O Ti O O Pb O Ti O O Pb O Ti O O Pb O Ti O O Pb O Ti O O Pb O Ti O O Pb O Ti O O Pb O Ti O O Pb O Ti O O Pb O Ti O O Pb O Ti O O F Mg Mg F F F F Mg Mg F F F F Mg Mg F F F F Mg Mg F F F F Mg Mg F F F F Mg Mg F F F F Mg Mg F F F F Mg Mg F F F F Mg Mg F F F F Mg Mg F F F F Mg Mg F F F F Mg Mg F F F F Mg Mg F F F F Mg Mg F F F F Mg Mg F F F F Mg Mg F F F F Mg Mg F F F F Mg Mg F F F F Mg Mg F F F F Mg Mg F F F F Mg Mg F F F F Mg Mg F F F F Mg Mg F F F F Mg Mg F F F", "substrate_atoms": 125, "positions_from_the_learned_potential_A": [[-3.49, 3.98, 6.54], [-2.1, 5.89, 6.53], [-1.84, 5.92, 8.4], [-3.97, 5.86, 8.45], [-2.09, 3.92, 8.41], [-3.72, 3.96, 10.46], [-2.05, 5.88, 10.43], [-1.96, 5.89, 12.39], [-3.93, 5.89, 12.39], [-1.96, 3.93, 12.39], [-3.93, 3.93, 14.35], [-1.96, 5.89, 14.35], [-1.96, 5.89, 16.32], [-3.93, 5.89, 16.32], [-1.96, 3.93, 16.32], [-3.93, 3.93, 18.28], [-1.96, 5.89, 18.28], [-2.04, 5.93, 20.25], [-3.9, 5.84, 20.15], [-1.92, 3.88, 20.22], [-4.02, 3.99, 22.28], [-2.11, 5.78, 22.3], [-2.03, 6.08, 24.22], [-3.7, 5.9, 24.89], [-1.96, 3.73, 24.21], [-3.49, 7.91, 6.54], [-2.1, 9.82, 6.53], [-1.84, 9.85, 8.4], [-3.97, 9.79, 8.45], [-2.09, 7.85, 8.41], [-3.72, 7.89, 10.46], [-2.05, 9.81, 10.43], [-1.96, 9.82, 12.39], [-3.93, 9.82, 12.39], [-1.96, 7.86, 12.39], [-3.93, 7.86, 14.35], [-1.96, 9.82, 14.35], [-1.96, 9.82, 16.32], [-3.93, 9.82, 16.32], [-1.96, 7.86, 16.32], [-3.93, 7.86, 18.28], [-1.96, 9.82, 18.28], [-2.04, 9.89, 20.21], [-3.9, 9.8, 20.19], [-1.93, 7.8, 20.24], [-4.05, 7.98, 22.34], [-1.94, 9.79, 22.14], [-2.08, 9.95, 24.04], [-3.9, 9.82, 24.22], [-2.02, 7.87, 23.92], [-7.42, 3.98, 6.54], [-6.03, 5.89, 6.53], [-5.77, 5.92, 8.4], [-0.04, 1.93, 8.45], [-6.02, 3.92, 8.41], [-7.65, 3.96, 10.46], [-5.98, 5.88, 10.43], [-5.89, 5.89, 12.39], [0.0, 1.96, 12.39], [-5.89, 3.93, 12.39], [0.0, 0.0, 14.35], [-5.89, 5.89, 14.35], [-5.89, 5.89, 16.32], [0.0, 1.96, 16.32], [-5.89, 3.93, 16.32], [0.0, 0.0, 18.28], [-5.89, 5.89, 18.28], [-5.92, 5.99, 20.24], [0.07, 1.9, 20.29], [-5.85, 3.91, 20.24], [-0.0, 0.13, 22.1], [-5.62, 5.87, 22.26], [-6.03, 5.96, 24.14], [0.07, 1.91, 23.92], [-5.75, 3.9, 23.98], [0.44, 3.98, 6.54], [1.83, 5.89, 6.53], [2.09, 5.92, 8.4], [-0.04, 5.86, 8.45], [1.84, 3.92, 8.41], [0.21, 3.96, 10.46], [1.88, 5.88, 10.43], [1.96, 5.89, 12.39], [-0.0, 5.89, 12.39], [1.96, 3.93, 12.39], [0.0, 3.93, 14.35], [1.96, 5.89, 14.35], [1.96, 5.89, 16.32], [-0.0, 5.89, 16.32], [1.96, 3.93, 16.32], [0.0, 3.93, 18.28], [1.96, 5.89, 18.28], [1.88, 5.97, 20.21], [0.03, 5.87, 20.26], [-5.84, 7.85, 20.25], [-0.17, 4.03, 22.51], [2.09, 6.07, 22.26], [1.91, 6.04, 24.07], [0.07, 5.87, 24.0], [-5.79, 7.83, 24.13], [0.44, 7.91, 6.54], [-2.1, 1.96, 6.53], [-1.84, 1.99, 8.4], [-0.04, 9.79, 8.45], [1.84, 7.85, 8.41], [0.21, 7.89, 10.46], [-2.05, 1.95, 10.43], [-1.96, 1.96, 12.39], [-0.0, 9.82, 12.39], [1.96, 7.86, 12.39], [0.0, 7.86, 14.35], [-1.96, 1.96, 14.35], [-1.96, 1.96, 16.32], [-0.0, 9.82, 16.32], [1.96, 7.86, 16.32], [0.0, 7.86, 18.28], [-1.96, 1.96, 18.28], [-2.04, 2.02, 20.2], [0.03, 9.77, 20.19], [2.03, 7.83, 20.14], [-0.23, 7.95, 22.23], [-1.96, 1.74, 22.19], [-2.1, 1.92, 24.01], [0.02, 9.68, 24.07], [2.03, 7.83, 24.72], [2.15, 7.9, 44.67], [-6.7, 4.95, 43.25], [2.63, 6.42, 43.54], [-3.39, 10.96, 43.46], [-5.1, 3.84, 43.48], [2.14, 7.89, 42.12], [-6.7, 4.95, 41.35], [2.14, 7.89, 40.16], [-6.21, 3.47, 40.06], [-4.42, 4.07, 40.11], [-4.07, 10.73, 40.11], [-6.7, 4.95, 38.83], [2.14, 7.89, 38.14], [-6.7, 4.95, 36.87], [2.63, 6.42, 36.87], [-3.43, 10.95, 36.87], [-5.06, 3.85, 36.87], [2.14, 7.89, 35.6], [-6.7, 4.94, 34.91], [2.14, 7.89, 33.64], [-6.21, 3.47, 33.64], [-4.41, 4.07, 33.64], [-4.07, 10.73, 33.64], [-6.7, 4.95, 32.37], [2.14, 7.89, 31.68], [-6.7, 4.95, 30.43], [2.62, 6.44, 30.41], [-3.44, 10.95, 30.39], [-5.06, 3.85, 30.4], [2.11, 7.87, 29.01], [-6.74, 4.96, 28.47], [2.13, 7.88, 26.84], [-6.2, 3.53, 27.21], [-4.38, 4.01, 27.09], [-4.07, 10.77, 27.09], [-6.43, 5.18, 26.02], [-4.73, 8.88, 44.67], [-1.79, 9.86, 43.25], [-4.25, 7.4, 43.54], [-2.41, 8.01, 43.46], [-0.18, 8.76, 43.48], [-4.74, 8.88, 42.12], [-1.79, 9.86, 41.35], [-4.74, 8.87, 40.16], [-1.3, 8.38, 40.06], [0.49, 8.98, 40.11], [-3.09, 7.79, 40.11], [-1.79, 9.86, 38.83], [-4.74, 8.87, 38.14], [-1.79, 9.86, 36.87], [-4.24, 7.4, 36.87], [-2.45, 8.0, 36.87], [-0.14, 8.77, 36.87], [-4.73, 8.88, 35.6], [-1.79, 9.86, 34.91], [-4.74, 8.88, 33.64], [-1.3, 8.38, 33.64], [0.5, 8.98, 33.64], [-3.09, 7.78, 33.64], [-1.79, 9.86, 32.37], [-4.74, 8.87, 31.68], [-1.79, 9.85, 30.42], [-4.25, 7.39, 30.4], [-2.45, 7.99, 30.35], [-0.15, 8.76, 30.41], [-4.77, 8.91, 29.15], [-1.77, 9.87, 28.46], [-4.69, 8.9, 27.25], [-1.29, 8.34, 27.2], [0.49, 9.0, 27.0], [-3.11, 7.82, 27.18], [-1.84, 9.84, 26.02], [-3.75, 5.93, 44.67], [-0.81, 6.91, 43.25], [-3.26, 4.46, 43.54], [-1.43, 5.07, 43.46], [0.8, 5.81, 43.48], [-3.76, 5.93, 42.12], [-0.8, 6.91, 41.35], [-3.75, 5.93, 40.16], [-0.32, 5.44, 40.06], [1.48, 6.03, 40.11], [-2.11, 4.84, 40.11], [-0.8, 6.91, 38.83], [-3.75, 5.93, 38.14], [-0.81, 6.91, 36.87], [-3.26, 4.45, 36.87], [-1.47, 5.06, 36.87], [0.84, 5.82, 36.87], [-3.75, 5.93, 35.6], [-0.81, 6.91, 34.91], [-3.75, 5.93, 33.64], [-0.31, 5.44, 33.64], [1.48, 6.04, 33.64], [-2.11, 4.84, 33.64], [-0.8, 6.91, 32.37], [-3.75, 5.93, 31.68], [-0.8, 6.9, 30.41], [-3.27, 4.47, 30.4], [-1.48, 5.06, 30.39], [0.84, 5.82, 30.45], [-3.79, 5.91, 29.07], [-0.66, 6.91, 28.44], [-3.77, 5.92, 26.98], [-0.3, 5.37, 27.17], [1.54, 5.97, 26.74], [-2.12, 4.79, 27.27], [-1.13, 6.72, 26.02], [-2.77, 2.98, 44.67], [0.17, 3.96, 43.25], [-2.28, 1.51, 43.54], [-0.45, 2.12, 43.46], [-6.08, 6.79, 43.48], [-2.77, 2.98, 42.12], [0.18, 3.96, 41.35], [-2.77, 2.98, 40.16], [0.67, 2.49, 40.06], [-5.4, 7.02, 40.11], [-1.12, 1.89, 40.11], [0.18, 3.96, 38.83], [-2.77, 2.98, 38.14], [0.18, 3.96, 36.87], [-2.28, 1.51, 36.87], [-0.49, 2.11, 36.87], [-6.04, 6.8, 36.87], [-2.77, 2.98, 35.6], [0.18, 3.96, 34.91], [-2.77, 2.98, 33.64], [0.67, 2.49, 33.64], [-5.4, 7.02, 33.64], [-1.13, 1.89, 33.64], [0.18, 3.96, 32.37], [-2.77, 2.98, 31.68], [0.17, 3.97, 30.46], [-2.28, 1.47, 30.4], [-0.49, 2.1, 30.39], [-6.04, 6.8, 30.42], [-2.78, 2.94, 29.16], [0.21, 4.0, 28.53], [-2.76, 2.98, 27.26], [0.66, 2.56, 27.25], [-5.38, 7.1, 27.19], [-1.15, 1.88, 26.95], [0.13, 3.91, 26.05]], "relaxed_positions_A": [[-3.49, 3.98, 6.54], [-2.1, 5.89, 6.53], [-1.84, 5.92, 8.4], [-3.97, 5.86, 8.45], [-2.09, 3.92, 8.41], [-3.72, 3.96, 10.46], [-2.05, 5.88, 10.43], [-1.96, 5.89, 12.39], [-3.93, 5.89, 12.39], [-1.96, 3.93, 12.39], [-3.93, 3.93, 14.35], [-1.96, 5.89, 14.35], [-1.96, 5.89, 16.32], [-3.93, 5.89, 16.32], [-1.96, 3.93, 16.32], [-3.93, 3.93, 18.28], [-1.96, 5.89, 18.28], [-2.04, 5.92, 20.24], [-3.9, 5.84, 20.15], [-1.92, 3.88, 20.23], [-3.99, 3.98, 22.29], [-2.13, 5.78, 22.31], [-2.02, 6.09, 24.21], [-3.7, 5.9, 24.9], [-1.97, 3.7, 24.22], [-3.49, 7.91, 6.54], [-2.1, 9.82, 6.53], [-1.84, 9.85, 8.4], [-3.97, 9.79, 8.45], [-2.09, 7.85, 8.41], [-3.72, 7.89, 10.46], [-2.05, 9.81, 10.43], [-1.96, 9.82, 12.39], [-3.93, 9.82, 12.39], [-1.96, 7.86, 12.39], [-3.93, 7.86, 14.35], [-1.96, 9.82, 14.35], [-1.96, 9.82, 16.32], [-3.93, 9.82, 16.32], [-1.96, 7.86, 16.32], [-3.93, 7.86, 18.28], [-1.96, 9.82, 18.28], [-2.04, 9.88, 20.21], [-3.91, 9.8, 20.19], [-1.94, 7.8, 20.25], [-4.05, 7.97, 22.34], [-1.96, 9.8, 22.15], [-2.07, 9.94, 24.04], [-3.91, 9.82, 24.24], [-2.02, 7.87, 23.92], [-7.42, 3.98, 6.54], [-6.03, 5.89, 6.53], [-5.77, 5.92, 8.4], [-0.04, 1.93, 8.45], [-6.02, 3.92, 8.41], [-7.65, 3.96, 10.46], [-5.98, 5.88, 10.43], [-5.89, 5.89, 12.39], [0.0, 1.96, 12.39], [-5.89, 3.93, 12.39], [0.0, 0.0, 14.35], [-5.89, 5.89, 14.35], [-5.89, 5.89, 16.32], [0.0, 1.96, 16.32], [-5.89, 3.93, 16.32], [0.0, 0.0, 18.28], [-5.89, 5.89, 18.28], [-5.92, 5.98, 20.23], [0.07, 1.91, 20.3], [-5.86, 3.91, 20.25], [0.01, 0.11, 22.1], [-5.61, 5.88, 22.26], [-6.01, 5.94, 24.12], [0.08, 1.91, 23.92], [-5.75, 3.9, 23.99], [0.44, 3.98, 6.54], [1.83, 5.89, 6.53], [2.09, 5.92, 8.4], [-0.04, 5.86, 8.45], [1.84, 3.92, 8.41], [0.21, 3.96, 10.46], [1.88, 5.88, 10.43], [1.96, 5.89, 12.39], [0.0, 5.89, 12.39], [1.96, 3.93, 12.39], [0.0, 3.93, 14.35], [1.96, 5.89, 14.35], [1.96, 5.89, 16.32], [0.0, 5.89, 16.32], [1.96, 3.93, 16.32], [0.0, 3.93, 18.28], [1.96, 5.89, 18.28], [1.89, 5.96, 20.2], [0.02, 5.87, 20.27], [-5.84, 7.85, 20.25], [-0.16, 4.01, 22.52], [2.09, 6.08, 22.26], [1.92, 6.01, 24.07], [0.06, 5.87, 23.99], [-5.79, 7.84, 24.13], [0.44, 7.91, 6.54], [-2.1, 1.96, 6.53], [-1.84, 1.99, 8.4], [-0.04, 9.79, 8.45], [1.84, 7.85, 8.41], [0.21, 7.89, 10.46], [-2.05, 1.95, 10.43], [-1.96, 1.96, 12.39], [0.0, 9.82, 12.39], [1.96, 7.86, 12.39], [0.0, 7.86, 14.35], [-1.96, 1.96, 14.35], [-1.96, 1.96, 16.32], [0.0, 9.82, 16.32], [1.96, 7.86, 16.32], [0.0, 7.86, 18.28], [-1.96, 1.96, 18.28], [-2.03, 2.01, 20.2], [0.03, 9.77, 20.21], [2.03, 7.83, 20.14], [-0.21, 7.94, 22.22], [-1.96, 1.73, 22.19], [-2.1, 1.9, 24.01], [0.01, 9.67, 24.07], [2.03, 7.82, 24.75], [2.15, 7.9, 44.69], [-6.7, 4.95, 43.27], [2.63, 6.43, 43.56], [-3.39, 10.96, 43.48], [-5.1, 3.85, 43.5], [2.14, 7.9, 42.14], [-6.7, 4.95, 41.37], [2.14, 7.9, 40.18], [-6.21, 3.48, 40.08], [-4.42, 4.07, 40.13], [-4.07, 10.74, 40.13], [-6.7, 4.95, 38.85], [2.14, 7.9, 38.16], [-6.7, 4.95, 36.89], [2.63, 6.42, 36.89], [-3.43, 10.95, 36.89], [-5.06, 3.86, 36.89], [2.14, 7.9, 35.62], [-6.7, 4.95, 34.93], [2.14, 7.9, 33.66], [-6.21, 3.48, 33.66], [-4.41, 4.08, 33.66], [-4.07, 10.73, 33.66], [-6.7, 4.95, 32.39], [2.14, 7.9, 31.7], [-6.7, 4.95, 30.44], [2.62, 6.45, 30.41], [-3.44, 10.96, 30.43], [-5.06, 3.86, 30.42], [2.11, 7.88, 29.04], [-6.73, 4.96, 28.48], [2.13, 7.88, 26.84], [-6.19, 3.54, 27.2], [-4.37, 4.01, 27.11], [-4.07, 10.78, 27.11], [-6.42, 5.19, 26.03], [-4.73, 8.88, 44.69], [-1.79, 9.86, 43.27], [-4.25, 7.41, 43.56], [-2.41, 8.02, 43.48], [-0.18, 8.76, 43.5], [-4.74, 8.88, 42.14], [-1.79, 9.86, 41.37], [-4.74, 8.88, 40.18], [-1.3, 8.39, 40.08], [0.49, 8.98, 40.13], [-3.09, 7.79, 40.13], [-1.79, 9.86, 38.85], [-4.74, 8.88, 38.16], [-1.79, 9.86, 36.89], [-4.24, 7.41, 36.89], [-2.45, 8.01, 36.89], [-0.14, 8.77, 36.89], [-4.73, 8.88, 35.62], [-1.79, 9.86, 34.93], [-4.74, 8.88, 33.66], [-1.3, 8.39, 33.66], [0.5, 8.99, 33.66], [-3.09, 7.79, 33.66], [-1.79, 9.86, 32.39], [-4.74, 8.88, 31.7], [-1.79, 9.86, 30.43], [-4.25, 7.39, 30.4], [-2.45, 7.99, 30.38], [-0.15, 8.77, 30.44], [-4.76, 8.92, 29.16], [-1.77, 9.87, 28.48], [-4.67, 8.91, 27.24], [-1.29, 8.35, 27.21], [0.5, 9.01, 27.01], [-3.1, 7.82, 27.21], [-1.84, 9.84, 26.03], [-3.75, 5.94, 44.69], [-0.81, 6.92, 43.27], [-3.26, 4.46, 43.56], [-1.43, 5.07, 43.48], [0.8, 5.81, 43.5], [-3.76, 5.93, 42.14], [-0.8, 6.92, 41.37], [-3.75, 5.93, 40.18], [-0.32, 5.44, 40.08], [1.48, 6.04, 40.13], [-2.11, 4.84, 40.13], [-0.8, 6.92, 38.85], [-3.75, 5.93, 38.16], [-0.81, 6.92, 36.89], [-3.26, 4.46, 36.89], [-1.47, 5.06, 36.89], [0.84, 5.82, 36.89], [-3.75, 5.93, 35.62], [-0.81, 6.91, 34.93], [-3.75, 5.93, 33.66], [-0.31, 5.44, 33.66], [1.48, 6.04, 33.66], [-2.11, 4.84, 33.66], [-0.8, 6.92, 32.39], [-3.75, 5.93, 31.7], [-0.8, 6.91, 30.43], [-3.27, 4.47, 30.4], [-1.47, 5.06, 30.42], [0.84, 5.83, 30.48], [-3.79, 5.92, 29.09], [-0.66, 6.92, 28.46], [-3.77, 5.93, 26.97], [-0.3, 5.38, 27.19], [1.54, 5.98, 26.8], [-2.13, 4.81, 27.29], [-1.13, 6.73, 26.04], [-2.77, 2.99, 44.69], [0.17, 3.97, 43.27], [-2.28, 1.51, 43.56], [-0.45, 2.12, 43.48], [-6.08, 6.8, 43.5], [-2.77, 2.99, 42.14], [0.18, 3.97, 41.37], [-2.77, 2.98, 40.18], [0.67, 2.49, 40.08], [-5.4, 7.02, 40.13], [-1.12, 1.9, 40.13], [0.18, 3.97, 38.85], [-2.77, 2.98, 38.16], [0.18, 3.97, 36.89], [-2.28, 1.51, 36.89], [-0.49, 2.11, 36.89], [-6.04, 6.8, 36.89], [-2.77, 2.99, 35.62], [0.18, 3.97, 34.93], [-2.77, 2.99, 33.66], [0.67, 2.49, 33.66], [-5.4, 7.02, 33.66], [-1.13, 1.89, 33.66], [0.18, 3.97, 32.39], [-2.77, 2.98, 31.7], [0.17, 3.97, 30.47], [-2.28, 1.48, 30.41], [-0.49, 2.1, 30.43], [-6.04, 6.81, 30.44], [-2.77, 2.94, 29.16], [0.2, 4.0, 28.55], [-2.75, 2.99, 27.25], [0.66, 2.56, 27.26], [-5.37, 7.11, 27.21], [-1.15, 1.88, 26.98], [0.12, 3.92, 26.06]], "largest_force_eV_per_A": 0.027}, "run_times": ["structure search with the learned potential PET-MAD and D3 (269 atoms): 838 s on 16 vCPUs (AMD EPYC).", "r²SCAN+rVV10 potentials and edges of a bulk crystal in our DFT code, 2 runs (5 to 6 atoms): 3 to 7 s each on 16 vCPUs (AMD EPYC).", "HSE06 band edges of a bulk crystal in our DFT code, 2 runs (5 to 6 atoms): 5 s each on 16 vCPUs (AMD EPYC, Intel Xeon).", "r²SCAN+rVV10 relaxation of a slab in our DFT code, 5 runs (125 to 269 atoms): 96 to 1,036 s each on 16 vCPUs (AMD EPYC, Intel Xeon).", "r²SCAN+rVV10 single point of a slab in our DFT code, 2 runs (269 atoms): 328 to 431 s each on 60 vCPUs (Intel Xeon).", "r²SCAN+rVV10 single point of a slab in our DFT code, 3 runs (125 to 144 atoms): 125 to 184 s each on 16 vCPUs (AMD EPYC, Intel Xeon)."]}